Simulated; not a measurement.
{"material": "P6₃/mmc V₂AlC(0001) on C222₁ Y₃TaO₇(110)", "family": "metals on semiconductors and insulators", "design": {"substrate": "Y3TaO7", "film": "V2AlC", "fit": 1}, "method": "One abrupt interface between two stoichiometric slabs in vacuum, at 0 K, with the film strained to the substrate. Indices are on the axes of each space group's standard setting. Each crystal was relaxed beforehand in r²SCAN+rVV10 in VASP. The learned potential PET-MAD ranked its faces and endings, and with D3 chose the arrangement, and but for magnetic metals and some other magnets set the film's thinning and inner displacements and each slab's far face, which DFT holds as they are. r²SCAN+rVV10 in our DFT code (PAW, 480 eV, dipole correction) relaxed up to 6 Å on each side of the interface, and the same atoms of each slab alone, for up to three pairs of endings. The values are those of the pair with the highest work of separation less the cost of its two cuts, which is the potential's less what the bare slabs gain in DFT. Band edges are those of the unstrained bulk crystals in HSE06, plus any spin–orbit shift from r²SCAN in VASP, lined up by the atoms' potentials in each slab's middle, and followed to the interface along any field there.", "check_against_measurements": {"summary": "The barriers were compared with published measurements on 249 pairs, whatever face was measured and with a pair's two barriers related by its measured gap, and were 0.45 eV off for electrons and 0.53 for holes (root mean square), with the largest misses on wide gaps. Their differences between two substrates under one metal beat predicting none, though for electrons only narrowly without the gaps of over 5 eV, but those between two metals on one substrate didn't: they were 0.44 eV off against 0.38, though 70% of those measured at 0.2 eV or more had the right sign. The works were compared with those of 62 pairs, mostly from liquid drops on ceramics or glass and then raised by 28% (the median by which the solid metals' calculated surface energies exceed their liquids' measured surface tensions), and were 0.76 J/m² too high on average, most of all on nitrides, SiC and diamond, and their differences were worse than predicting none (1.04 against 0.54 J/m²). The dipole is unchecked. Where two metals' barriers were calculated to differ by 0.65 eV or more, the measured difference was typically a third of that, so a ranking of metals is the calculation's, and may not hold in real contacts. The 25 electron barriers that were calculated at 0.6 eV or less, with 1.5 eV or more for holes, were 0.5 eV too low on average. About a fifth of the library was added after this comparison: most of its magnets, ordered alloys and semimetals, every crystal of over 24 atoms, and those with Pr, Nd or a noble gas. Eleven electron barriers with those metals, seven of them Cr's, were then 0.77 eV off, or 0.43 without Cr on BN, which was 2.2 eV too low. Three more were stopped unfinished.", "properties": {"electron barrier": {"bar": "missed, with an error in a change of substrate of 0.63 eV, against a bar of 0.40 and 1.31 for predicting no change", "least_change_taken_as_resolved": "0.65 eV"}, "hole barrier": {"bar": "missed, with an error in a change of substrate of 0.80 eV, against a bar of 0.40 and 1.71 for predicting no change", "least_change_taken_as_resolved": "0.8 eV"}}, "failed": {"a barrier's change between two metals on one substrate": "an error of 0.44 eV, against a bar of 0.40 and 0.38 for predicting no change", "work of separation": "an error in a change of 1.04 J/m², against a bar of 0.45 and 0.54 for predicting no change"}}, "known_limit": "Against measurements of liquid metals on crystals with a gap, this method's works of separation did worse than predicting no change. They are those of ideal, clean faces, and can be many times the measured ones, above all on diamond, SiC and nitrides.", "warnings": ["Nothing tests how far the two crystals would react in time, or whether this interface could be grown. Other faces, endings or oxygen contents can give very different values."], "caution": "Some of these results are doubtful; see the notes after them.", "substrate": {"formula": "Y3TaO7", "space_group": "C222_1", "lattice_lengths_A": [7.451, 10.467, 7.424], "face": "(110)", "cells_in_the_ending": 1, "outer_planes_before_relaxing": "O₃, Y₂ at 0.9 Å, Y₂ at 1.2 Å, O₃ at 1.9 Å (the cut goes through a plane of O₄, and leaves it partly filled, with O₃)", "on_the_relaxed_bare_face": "each element's outermost atom lies at a depth of 0.0 Å for O, 0.7 Å for Y and 4.0 Å for Ta", "hse06_gap_eV": 5.07, "r2scan_rvv10_gap_without_spin_orbit_coupling_eV": 4.06, "spin_orbit_coupling_included": true, "bare_ionisation_energy_eV": 7.09, "bare_electron_affinity_eV": 2.03}, "film": {"formula": "V2AlC", "space_group": "P6_3/mmc", "lattice_lengths_A": [2.88, 2.88, 13.097], "face": "(0001)", "cells_in_the_ending": 1, "outer_planes_before_relaxing": "V, C at 1.1 Å, V at 2.3 Å", "on_the_relaxed_bare_face": "each element's outermost atom lies at a depth of 0.0 Å for V, 1.1 Å for C and 4.4 Å for Al", "note": "The lattice lengths are the unstrained crystal's, and the bare levels the strained film's.", "bare_work_function_eV": 5.02}, "fit": "14 cells of V₂AlC(0001) on 2 of Y₃TaO₇(110), with [5-4-10] along [001], in 95.4 Å² and 244 atoms; the film is strained by −2.5% and −2.6% in the plane and +1.4% along its normal", "values": {"electron_barrier_eV": 0.61, "hole_barrier_eV": 4.46, "work_of_separation_J_per_m2": 2.52, "shortest_distance_across_A": 1.97, "interface_dipole_eV": 2.39}, "standard_errors": {}, "definitions": {"electron_barrier_eV": "The substrate's conduction edge less the Fermi level.", "hole_barrier_eV": "The Fermi level less the substrate's valence edge.", "work_of_separation_J_per_m2": "The energy to part the interface into two relaxed slabs, with the film still strained.", "shortest_distance_across_A": "The shortest distance between an atom of the substrate and one of the film.", "interface_dipole_eV": "How far joining raises the film's levels against the substrate's, from where a common vacuum level puts them."}, "search": ["the learned potential PET-MAD, with D3's dispersion, relaxed 128 placings of 4 pairs of endings, and has a work of separation of 3.08 J/m² for this one", "Y₃TaO₇ ends, before relaxing and in one cell of its face, in O₃, Y₂ at 0.9 Å, Y₂ at 1.2 Å, O₃ at 1.9 Å (the cut goes through a plane of O₄, and leaves it partly filled, with O₃)", "V₂AlC ends, before relaxing and in one cell of its face, in V, C at 1.1 Å, V at 2.3 Å"], "other_endings": ["in the same DFT with Y₃TaO₇ ending in O, O₃ at 1.5 Å, Y₂Ta₂ at 1.9 Å, O₃ at 2.3 Å (the cut goes through a plane of O₂, and leaves it partly filled, with O), which ranks 0.20 J/m² behind: electron barrier 1.35 eV, hole barrier 3.71 eV, dipole +0.90 eV and work of separation 2.32 J/m², with a bare ionisation energy of 7.84 eV for Y₃TaO₇ and V–O nearest across (its joined cell's furthest atom, of O, moved 1.69 Å; less sure, for a rearranged joined cell)", "in the same DFT with V₂AlC ending in Al, V at 2.1 Å, which ranks 1.09 J/m² behind: electron barrier 0.51 eV, hole barrier 4.55 eV, dipole +1.69 eV and work of separation 1.38 J/m², with a bare work function of 4.23 eV for V₂AlC and Al–O nearest across (its joined cell's furthest atom, of O, moved 0.70 Å)"], "bonding": "shortest distance across 1.97 Å (V–O, the film's atom first); contacts within 1.17 times their covalent radii and 0.7 Å of both atoms' shortest: V–O 14.7 per nm² at 1.97–2.30 Å, V–Y 2.1 per nm² at 2.82–3.21 Å", "structure": {"cell_A": [[0.0, 7.424, 0.0], [-12.848, 0.0, 0.0], [0.0, 0.0, 44.8]], "symbols": "O O O O Ta Y Y Ta O O O O O O O Y Y Y Y O O O O O O O Ta Y Y Ta O O O O O O O Y Y Y Y O O O O O O O Ta Y Y Ta O O O O O O O Y Y Y Y O O O O O O O Ta Y Y Ta O O O O O O O Y Y Y Y O O O O O O O Ta Y Y Ta O O O O O O O Y Y Y Y O O O O O O O Ta Y Y Ta O O O O O O O Y Y Y Y O O O Al V C V Al V C V Al V C V Al V C V Al V C V Al V C V Al V C V Al V C V Al V C V Al V C V Al V C V Al V C V Al V C V Al V C V Al V C V Al V C V Al V C V Al V C V Al V C V Al V C V Al V C V Al V C V Al V C V Al V C V Al V C V Al V C V Al V C V Al V C V", "substrate_atoms": 132, "positions_from_the_learned_potential_A": [[-2.69, 2.91, 7.05], [-0.21, 7.15, 8.21], [-2.59, 5.58, 8.32], [-0.15, 4.0, 8.22], [-2.07, 3.65, 8.52], [-5.45, 1.96, 8.66], [-5.04, 5.59, 8.66], [-2.02, 7.37, 8.85], [-3.85, 0.38, 8.49], [-1.39, 1.82, 9.19], [-4.04, 3.6, 9.27], [-2.01, 7.16, 10.69], [-1.88, 3.87, 10.73], [-5.35, 1.75, 10.79], [-5.31, 5.65, 10.84], [-1.06, 1.85, 11.51], [-4.02, 3.73, 11.51], [-4.31, 7.42, 11.97], [-0.93, 5.47, 11.92], [-3.12, 1.87, 12.54], [-3.02, 5.57, 12.59], [-0.11, 0.19, 12.8], [-0.23, 3.4, 12.89], [-4.43, 7.24, 14.29], [-0.52, 5.57, 14.38], [-4.48, 4.02, 14.44], [-6.36, 3.71, 14.78], [-3.38, 1.91, 14.78], [-2.93, 5.62, 14.79], [-6.37, 0.0, 14.79], [-1.83, 0.31, 15.13], [-5.79, 1.86, 15.19], [-1.87, 3.52, 15.28], [-6.07, 7.12, 16.68], [-6.2, 3.9, 16.77], [-3.29, 1.86, 16.98], [-3.2, 5.57, 17.04], [-5.39, 1.8, 17.61], [-1.99, 3.71, 17.66], [-2.22, 0.0, 17.98], [-5.24, 5.51, 18.03], [-1.0, 1.86, 18.6], [-0.92, 5.57, 18.66], [-4.43, 0.19, 18.87], [-4.56, 3.4, 18.96], [-2.34, 7.2, 20.41], [-4.82, 5.57, 20.48], [-2.37, 4.01, 20.51], [-4.25, 3.69, 20.82], [-1.3, 1.92, 20.81], [-0.81, 5.58, 20.83], [-4.24, 0.0, 20.83], [-6.16, 0.26, 21.27], [-3.69, 1.85, 21.21], [-6.17, 3.49, 21.32], [-4.02, 7.24, 22.8], [-4.06, 3.84, 22.9], [-1.28, 1.9, 23.03], [-1.03, 5.6, 23.07], [-3.3, 1.84, 23.81], [-6.34, 3.8, 23.7], [-0.03, 0.14, 23.71], [-3.15, 5.58, 24.03], [-5.06, 1.09, 25.21], [-5.38, 5.63, 24.61], [-2.16, 0.38, 25.19], [-9.12, 2.91, 7.05], [-6.64, 7.15, 8.21], [-9.01, 5.58, 8.32], [-6.57, 4.0, 8.22], [-8.49, 3.65, 8.52], [-11.88, 1.96, 8.66], [-11.46, 5.59, 8.66], [-8.44, 7.37, 8.85], [-10.27, 0.38, 8.49], [-7.81, 1.82, 9.19], [-10.46, 3.6, 9.27], [-8.43, 7.16, 10.69], [-8.3, 3.87, 10.73], [-11.77, 1.75, 10.79], [-11.73, 5.65, 10.84], [-7.48, 1.85, 11.51], [-10.44, 3.73, 11.51], [-10.74, 7.42, 11.97], [-7.36, 5.47, 11.92], [-9.54, 1.87, 12.54], [-9.45, 5.57, 12.59], [-6.53, 0.19, 12.8], [-6.66, 3.4, 12.89], [-10.86, 7.24, 14.29], [-6.94, 5.57, 14.38], [-10.91, 4.02, 14.44], [-12.79, 3.71, 14.78], [-9.8, 1.91, 14.78], [-9.35, 5.62, 14.79], [-12.79, 0.0, 14.79], [-8.25, 0.31, 15.13], [-12.22, 1.86, 15.19], [-8.3, 3.52, 15.28], [-12.5, 7.12, 16.68], [-12.62, 3.9, 16.77], [-9.71, 1.86, 16.98], [-9.63, 5.57, 17.04], [-11.81, 1.8, 17.61], [-8.41, 3.71, 17.66], [-8.64, 0.0, 17.98], [-11.66, 5.51, 18.03], [-7.43, 1.86, 18.6], [-7.34, 5.57, 18.66], [-10.85, 0.19, 18.87], [-10.98, 3.4, 18.96], [-8.77, 7.2, 20.43], [-11.24, 5.57, 20.5], [-8.79, 3.96, 20.46], [-10.67, 3.68, 20.84], [-7.71, 1.9, 20.84], [-7.26, 5.55, 20.79], [-10.69, 0.01, 20.85], [-12.58, 0.31, 21.26], [-10.08, 1.84, 21.28], [-12.6, 3.47, 21.34], [-10.52, 7.19, 22.88], [-10.45, 3.9, 22.86], [-7.55, 1.88, 23.09], [-7.58, 5.52, 22.99], [-9.65, 1.84, 23.83], [-12.77, 3.64, 23.71], [-6.37, 7.37, 23.63], [-9.55, 5.56, 24.05], [-11.77, 1.85, 24.5], [-11.45, 4.78, 25.3], [-8.1, 7.36, 25.18], [-11.39, 4.76, 37.75], [-10.17, 3.7, 35.54], [-11.69, 3.17, 34.39], [-11.39, 4.76, 33.23], [-10.17, 3.7, 31.07], [-11.38, 4.76, 28.95], [-11.69, 3.17, 27.72], [-10.17, 3.77, 26.62], [-9.56, 6.88, 37.75], [-8.33, 5.82, 35.54], [-9.86, 5.29, 34.39], [-9.55, 6.88, 33.23], [-8.33, 5.82, 31.07], [-9.58, 6.88, 28.94], [-9.85, 5.31, 27.77], [-8.3, 5.91, 26.67], [-10.47, 2.11, 37.75], [-9.25, 1.05, 35.54], [-10.78, 0.52, 34.39], [-10.47, 2.11, 33.23], [-9.25, 1.04, 31.07], [-10.48, 2.12, 28.88], [-10.76, 0.52, 27.73], [-9.17, 0.98, 26.66], [-6.8, 6.35, 37.75], [-5.58, 5.29, 35.54], [-7.11, 4.76, 34.39], [-6.8, 6.35, 33.23], [-5.58, 5.29, 31.07], [-6.76, 6.35, 28.89], [-7.09, 4.78, 27.73], [-5.52, 5.26, 26.46], [-7.72, 1.58, 37.75], [-6.5, 0.52, 35.54], [-8.02, 7.41, 34.39], [-7.72, 1.58, 33.23], [-6.49, 0.51, 31.07], [-7.71, 1.61, 28.93], [-8.01, 0.01, 27.88], [-6.55, 0.57, 26.6], [-8.64, 4.23, 37.75], [-7.41, 3.17, 35.54], [-8.94, 2.64, 34.39], [-8.64, 4.23, 33.23], [-7.41, 3.17, 31.07], [-8.63, 4.23, 28.92], [-8.95, 2.64, 27.75], [-7.5, 3.25, 26.63], [-4.05, 5.82, 37.75], [-2.82, 4.76, 35.54], [-4.35, 4.23, 34.39], [-4.05, 5.82, 33.23], [-2.82, 4.76, 31.07], [-4.07, 5.83, 28.85], [-4.35, 4.22, 27.72], [-2.77, 4.64, 26.68], [-4.97, 1.05, 37.75], [-3.74, 7.41, 35.54], [-5.27, 6.88, 34.39], [-4.97, 1.05, 33.23], [-3.74, 7.41, 31.07], [-4.96, 1.04, 28.89], [-5.29, 6.89, 27.65], [-3.71, 0.04, 26.58], [-5.89, 3.7, 37.75], [-4.66, 2.64, 35.54], [-6.19, 2.11, 34.39], [-5.88, 3.7, 33.23], [-4.66, 2.64, 31.07], [-5.88, 3.7, 28.87], [-6.22, 2.13, 27.73], [-4.71, 2.61, 26.59], [-1.3, 5.29, 37.75], [-0.07, 4.23, 35.54], [-1.6, 3.7, 34.39], [-1.29, 5.29, 33.23], [-0.07, 4.23, 31.07], [-1.3, 5.29, 28.92], [-1.57, 3.67, 27.79], [-0.04, 4.28, 26.67], [-2.21, 0.52, 37.75], [-0.99, 6.88, 35.54], [-2.52, 6.35, 34.39], [-2.21, 0.52, 33.23], [-0.99, 6.88, 31.07], [-2.22, 0.51, 28.92], [-2.53, 6.33, 27.75], [-1.06, 6.91, 26.63], [-3.13, 3.17, 37.75], [-1.91, 2.11, 35.54], [-3.44, 1.58, 34.39], [-3.13, 3.17, 33.23], [-1.91, 2.1, 31.07], [-3.14, 3.15, 28.9], [-3.43, 1.58, 27.73], [-1.87, 2.08, 26.6], [-12.31, 7.41, 37.75], [-11.08, 6.35, 35.54], [-12.61, 5.82, 34.39], [-12.31, 7.41, 33.23], [-11.08, 6.35, 31.07], [-12.3, 0.0, 28.88], [-12.63, 5.83, 27.79], [-11.14, 6.31, 26.64], [-0.38, 2.64, 37.75], [-12.0, 1.58, 35.54], [-0.68, 1.05, 34.39], [-0.38, 2.64, 33.23], [-12.0, 1.57, 31.07], [-0.35, 2.61, 28.87], [-0.66, 1.04, 27.72], [-11.92, 1.57, 26.45]], "relaxed_positions_A": [[-2.69, 2.91, 7.05], [-0.21, 7.15, 8.21], [-2.59, 5.58, 8.32], [-0.15, 4.0, 8.22], [-2.07, 3.65, 8.52], [-5.45, 1.96, 8.66], [-5.04, 5.59, 8.66], [-2.02, 7.37, 8.85], [-3.85, 0.38, 8.49], [-1.39, 1.82, 9.19], [-4.04, 3.6, 9.27], [-2.01, 7.16, 10.69], [-1.88, 3.87, 10.73], [-5.35, 1.75, 10.79], [-5.31, 5.65, 10.84], [-1.06, 1.85, 11.51], [-4.02, 3.73, 11.51], [-4.31, 7.42, 11.97], [-0.93, 5.47, 11.92], [-3.12, 1.87, 12.54], [-3.02, 5.57, 12.59], [-0.11, 0.19, 12.8], [-0.23, 3.4, 12.89], [-4.43, 7.24, 14.29], [-0.52, 5.57, 14.38], [-4.48, 4.02, 14.44], [-6.36, 3.71, 14.78], [-3.38, 1.91, 14.78], [-2.93, 5.62, 14.79], [-6.37, 0.0, 14.79], [-1.83, 0.31, 15.13], [-5.79, 1.86, 15.19], [-1.87, 3.52, 15.28], [-6.07, 7.12, 16.68], [-6.2, 3.9, 16.77], [-3.29, 1.86, 16.98], [-3.2, 5.57, 17.04], [-5.39, 1.8, 17.61], [-1.99, 3.71, 17.66], [-2.22, 0.0, 17.98], [-5.24, 5.51, 18.03], [-1.0, 1.86, 18.6], [-0.92, 5.57, 18.66], [-4.43, 0.19, 18.87], [-4.56, 3.4, 18.96], [-2.33, 7.21, 20.38], [-4.82, 5.57, 20.47], [-2.38, 4.01, 20.51], [-4.26, 3.69, 20.85], [-1.32, 1.92, 20.83], [-0.81, 5.59, 20.86], [-4.25, -0.01, 20.85], [-6.16, 0.26, 21.26], [-3.71, 1.85, 21.18], [-6.18, 3.5, 21.3], [-3.97, 7.22, 22.78], [-4.07, 3.82, 22.89], [-1.32, 1.94, 23.03], [-1.04, 5.61, 23.06], [-3.32, 1.81, 23.85], [-6.34, 3.81, 23.74], [-0.14, 0.17, 23.81], [-3.17, 5.55, 24.09], [-5.07, 1.06, 25.19], [-5.39, 5.63, 24.57], [-2.15, 0.31, 25.17], [-9.12, 2.91, 7.05], [-6.64, 7.15, 8.21], [-9.01, 5.58, 8.32], [-6.57, 4.0, 8.22], [-8.49, 3.65, 8.52], [-11.88, 1.96, 8.66], [-11.46, 5.59, 8.66], [-8.44, 7.37, 8.85], [-10.27, 0.38, 8.49], [-7.81, 1.82, 9.19], [-10.46, 3.6, 9.27], [-8.43, 7.16, 10.69], [-8.3, 3.87, 10.73], [-11.77, 1.75, 10.79], [-11.73, 5.65, 10.84], [-7.48, 1.85, 11.51], [-10.44, 3.73, 11.51], [-10.74, 7.42, 11.97], [-7.36, 5.47, 11.92], [-9.54, 1.87, 12.54], [-9.45, 5.57, 12.59], [-6.53, 0.19, 12.8], [-6.66, 3.4, 12.89], [-10.86, 7.24, 14.29], [-6.94, 5.57, 14.38], [-10.91, 4.02, 14.44], [-12.79, 3.71, 14.78], [-9.8, 1.91, 14.78], [-9.35, 5.62, 14.79], [-12.79, 0.0, 14.79], [-8.25, 0.31, 15.13], [-12.22, 1.86, 15.19], [-8.3, 3.52, 15.28], [-12.5, 7.12, 16.68], [-12.62, 3.9, 16.77], [-9.71, 1.86, 16.98], [-9.63, 5.57, 17.04], [-11.81, 1.8, 17.61], [-8.41, 3.71, 17.66], [-8.64, 0.0, 17.98], [-11.66, 5.51, 18.03], [-7.43, 1.86, 18.6], [-7.34, 5.57, 18.66], [-10.85, 0.19, 18.87], [-10.98, 3.4, 18.96], [-8.77, 7.22, 20.39], [-11.25, 5.57, 20.48], [-8.79, 3.96, 20.41], [-10.66, 3.69, 20.86], [-7.72, 1.9, 20.87], [-7.27, 5.56, 20.81], [-10.69, 0.01, 20.88], [-12.58, 0.33, 21.25], [-10.11, 1.84, 21.27], [-12.6, 3.48, 21.31], [-10.45, 7.13, 22.82], [-10.43, 3.93, 22.83], [-7.57, 1.9, 23.1], [-7.59, 5.52, 22.98], [-9.67, 1.74, 23.9], [-12.73, 3.65, 23.68], [-6.4, 7.36, 23.66], [-9.55, 5.56, 24.1], [-11.77, 1.85, 24.41], [-11.4, 4.72, 25.3], [-8.1, 7.37, 25.17], [-11.37, 4.74, 37.79], [-10.15, 3.68, 35.58], [-11.68, 3.15, 34.43], [-11.37, 4.74, 33.27], [-10.15, 3.68, 31.11], [-11.37, 4.73, 28.95], [-11.67, 3.14, 27.73], [-10.12, 3.74, 26.66], [-9.54, 6.87, 37.79], [-8.31, 5.8, 35.58], [-9.84, 5.28, 34.43], [-9.53, 6.87, 33.27], [-8.31, 5.8, 31.11], [-9.56, 6.87, 28.95], [-9.83, 5.3, 27.8], [-8.26, 5.9, 26.7], [-10.45, 2.09, 37.79], [-9.23, 1.03, 35.58], [-10.76, 0.5, 34.43], [-10.45, 2.09, 33.27], [-9.23, 1.03, 31.11], [-10.47, 2.1, 28.91], [-10.75, 0.51, 27.75], [-9.15, 0.96, 26.68], [-6.78, 6.34, 37.79], [-5.56, 5.27, 35.58], [-7.09, 4.74, 34.43], [-6.78, 6.34, 33.27], [-5.56, 5.27, 31.11], [-6.75, 6.33, 28.92], [-7.06, 4.77, 27.77], [-5.52, 5.24, 26.5], [-7.7, 1.56, 37.79], [-6.48, 0.5, 35.58], [-8.0, 7.4, 34.43], [-7.7, 1.56, 33.27], [-6.48, 0.5, 31.11], [-7.69, 1.59, 28.95], [-7.99, -0.02, 27.9], [-6.52, 0.56, 26.63], [-8.62, 4.21, 37.79], [-7.39, 3.15, 35.58], [-8.92, 2.62, 34.43], [-8.62, 4.21, 33.27], [-7.39, 3.15, 31.11], [-8.62, 4.22, 28.95], [-8.93, 2.61, 27.79], [-7.48, 3.24, 26.69], [-4.03, 5.81, 37.79], [-2.81, 4.74, 35.58], [-4.33, 4.21, 34.43], [-4.03, 5.81, 33.27], [-2.8, 4.74, 31.11], [-4.06, 5.81, 28.89], [-4.34, 4.2, 27.76], [-2.76, 4.65, 26.73], [-4.95, 1.03, 37.79], [-3.72, 7.4, 35.58], [-5.25, 6.87, 34.43], [-4.95, 1.03, 33.27], [-3.72, 7.39, 31.11], [-4.96, 1.02, 28.91], [-5.26, 6.86, 27.68], [-3.67, 0.01, 26.62], [-5.87, 3.68, 37.79], [-4.64, 2.62, 35.58], [-6.17, 2.09, 34.43], [-5.86, 3.68, 33.27], [-4.64, 2.62, 31.11], [-5.86, 3.69, 28.91], [-6.2, 2.12, 27.76], [-4.67, 2.59, 26.62], [-1.28, 5.27, 37.79], [-0.05, 4.21, 35.58], [-1.58, 3.68, 34.43], [-1.28, 5.28, 33.27], [-0.05, 4.21, 31.11], [-1.27, 5.26, 28.95], [-1.56, 3.65, 27.83], [-0.04, 4.27, 26.68], [-2.19, 0.5, 37.79], [-0.97, 6.86, 35.58], [-2.5, 6.34, 34.43], [-2.19, 0.5, 33.27], [-0.97, 6.86, 31.11], [-2.19, 0.49, 28.94], [-2.52, 6.3, 27.8], [-1.05, 6.89, 26.68], [-3.11, 3.15, 37.79], [-1.89, 2.09, 35.58], [-3.42, 1.56, 34.43], [-3.11, 3.15, 33.27], [-1.89, 2.09, 31.11], [-3.13, 3.13, 28.92], [-3.41, 1.55, 27.77], [-1.86, 2.07, 26.63], [-12.29, 7.4, 37.79], [-11.06, 6.33, 35.58], [-12.59, 5.81, 34.43], [-12.29, 7.4, 33.27], [-11.06, 6.33, 31.11], [-12.28, -0.02, 28.9], [-12.6, 5.81, 27.8], [-11.1, 6.29, 26.66], [-0.36, 2.62, 37.79], [-11.98, 1.56, 35.58], [-0.66, 1.03, 34.43], [-0.36, 2.62, 33.27], [-11.98, 1.56, 31.11], [-0.34, 2.59, 28.9], [-0.63, 1.03, 27.74], [-11.91, 1.54, 26.52]], "largest_force_eV_per_A": 0.029}, "notes_on_the_results": {"warnings": ["Y₃TaO₇'s bare levels, and so the dipole, are those of its partly filled plane, and may be far from a real surface's. So may the line-up, where the crystals hardly bond."]}, "run_times": ["structure search with the learned potential PET-MAD and D3 (244 atoms): 1,725 s on 16 vCPUs (AMD EPYC).", "r²SCAN+rVV10 potentials and edges of a bulk crystal in our DFT code (22 atoms): 15 s on 16 vCPUs (AMD EPYC).", "HSE06 band edges of a bulk crystal in our DFT code (22 atoms): 13 s on 60 vCPUs (AMD EPYC).", "r²SCAN+rVV10 relaxation of a slab in our DFT code, 7 runs (112 to 244 atoms): 71 to 1,631 s each on 16 vCPUs (Intel Xeon).", "r²SCAN+rVV10 single point of a slab in our DFT code, 3 runs (244 atoms): 259 to 458 s each on 60 vCPUs (AMD EPYC, Intel Xeon).", "r²SCAN+rVV10 single point of a slab in our DFT code, 4 runs (112 to 132 atoms): 127 to 283 s each on 16 vCPUs (Intel Xeon)."]}